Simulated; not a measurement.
{"property": "segregation of a dopant, solute or vacancy to a planar fault", "host": "Al", "host_structure": "fcc", "fault": "top of the slip by 1/6[1 1 -2] on (1 1 1)", "guest": "V on a site of Al", "series": ["Guests on sites of Al at the top of the slip by 1/6[1 1 -2] on (1 1 1) in fcc Al"], "definition": "A segregation energy is that of the cell with the guest at a site, less that with it at the reference, 10.4 Å from the fault's middle. A negative one means that the fault binds the guest. The crystal has slipped by 0.62 of the vector, where its energy is highest, so a negative one lowers the barrier to slip.", "method": "r²SCAN, with plane waves and PAW, in a fixed periodic cell of 120 sites, in which the faults lie 23 Å apart and the guest 9.8 Å from its images. The learned potential PET-MAD, which knows no charge, relaxed 15 starts, with the guest or its neighbours pushed off each site. r²SCAN relaxed every atom, from each ideal site, keeping each start's symmetry, with each atomic plane's centre held sideways. The plane waves faded out smoothly about a cutoff of 390 eV, with Gaussian smearing of 0.2 eV, and energies are taken to zero width. It was relaxed on 4×4×2 k-points, and its energy is on 10×10×3. The DFT code's search for lower electronic states ran on each final structure, on the coarser mesh, and included magnetic ones. PBEsol and RPBE repeated the main sites as single points on r²SCAN's structures, at 360 and 360 eV. The structures were scaled by 1.005 for PBEsol and 1.018 for RPBE, which brings the pure host to that functional's own volume. There is no spin–orbit coupling, and no vibration or temperature. Neighbours are listed out to 3.45 Å, or to 1.22 times the nearest one's distance if that is more.", "known_errors": "These segregation energies haven't been checked against measurements. Wider or longer cells, or denser k-meshes, moved the energies of ten substitutional solutes in nonmagnetic elemental metals by 0.005 eV (5%) on average, and at most by 0.02. Larger cells weren't tried in compounds. A search with three times the starts and no symmetry changed one of 13 cases drawn at random, none of them an interstitial, by over 0.01 eV. That was Ni in TiN, by 0.06, which can leave its site in several directions. A metal's expansion is an estimate, corrected by the finer mesh's stress and a guessed stiffness, and can differ by 0.05 Å from its relaxed structure's.", "doubts": ["Some of these results are doubtful; see the notes after them."], "segregation_energy_on_the_site_nearest_the_fault's_middle_eV": {"r2SCAN": 0.086, "PBEsol": 0.149, "RPBE": 0.146}, "agreement": "The methods agree on the sign. They span 0.063, or 50% of their mean size.", "lowest_site_near_the_fault": {"height_ang": -5.82, "segregation_energy_eV": {"r2SCAN": 0.001, "PBEsol": 0.01, "RPBE": 0.011}}, "sites": [{"height_ang": -1.19, "segregation_energy_eV": {"r2SCAN": 0.086, "PBEsol": 0.149, "RPBE": 0.146}, "r2SCAN": {"without_the_guest": {"neighbours_ang": "2 Al at 2.783, 6 Al at 2.825, 3 Al at 2.832, 1 Al at 3.283"}, "neighbours_ang": "2 Al at 2.720, 2 Al at 2.779, 4 Al at 2.793, 3 Al at 2.803, 1 Al at 3.180", "move_off_the_site_ang": 0.05, "moment_muB": 1.66, "segregation_on_the_coarser_mesh_eV": 0.121}}, {"height_ang": -3.51, "segregation_energy_eV": {"r2SCAN": 0.007, "PBEsol": 0.05, "RPBE": 0.052}, "r2SCAN": {"without_the_guest": {"neighbours_ang": "9 Al at 2.824, 3 Al at 2.832"}, "neighbours_ang": "1 Al at 2.763, 4 Al at 2.775, 2 Al at 2.781, 2 Al at 2.787, 3 Al at 2.792", "move_off_the_site_ang": 0.03, "moment_muB": 1.62, "segregation_on_the_coarser_mesh_eV": 0.026}}, {"height_ang": -5.82, "segregation_energy_eV": {"r2SCAN": 0.001, "PBEsol": 0.01, "RPBE": 0.011}, "r2SCAN": {"without_the_guest": {"neighbours_ang": "12 Al at 2.825"}, "neighbours_ang": "3 Al at 2.764, 9 Al at 2.780", "move_off_the_site_ang": 0.02, "moment_muB": 1.6, "segregation_on_the_coarser_mesh_eV": -0.007}}, {"height_ang": -8.12, "segregation_energy_eV": {"r2SCAN": -0.015}, "r2SCAN": {"without_the_guest": {"neighbours_ang": "12 Al at 2.826"}, "neighbours_ang": "6 Al at 2.773, 6 Al at 2.779", "move_off_the_site_ang": 0.0, "moment_muB": 1.56, "segregation_on_the_coarser_mesh_eV": -0.014}}, {"height_ang": -10.43, "role": "the reference", "stands_at_eV": 0.0, "r2SCAN": {"without_the_guest": {"neighbours_ang": "12 Al at 2.826"}, "neighbours_ang": "6 Al at 2.773, 4 Al at 2.778, 2 Al at 2.782", "move_off_the_site_ang": 0.0, "moment_muB": 1.57}}], "change_in_the_fault's_energy_for_each_percent_of_those_sites_mJ_per_m2": {"about": "It's an estimate for dilute guests spread at random, with no segregation. One part sums the energies on the 6 atomic planes of Al nearest the fault, and is uncertain by about 2.1, from the reference alone. The other is from the fault's own stress, as each per cent changes the lattice by −0.065%, taken as alike along all axes.", "r2SCAN": 4.4, "its_parts": {"from_the_sites": 4.4, "from_the_lattice": 0.0}}, "relaxation_volume_at_the_reference_from_the_cell's_pressure_r2SCAN_ang3": -3.1, "clean_fault_r2SCAN": {"energy_mJ_per_m2": 218, "expansion_along_the_normal_ang": 0.09, "volume_for_each_site_ang3": 16.02}, "perfect_crystal_r2SCAN": {"space_group": "Fm-3m (225)", "unstrained_cell_to_which_the_indices_refer": {"a_ang": 3.995, "b_ang": 3.995, "c_ang": 3.995, "alpha": 90.0, "beta": 90.0, "gamma": 90.0}, "bulk_modulus_at_fixed_shape_and_sites_GPa": 92}, "structures_r2SCAN": {"about": "The atoms are those nearest the guest, in Å from it, with z along the fault's normal.", "cell_ang": [[8.475, -4.893, 0.0], [0.0, 9.786, 0.0], [-0.537, 1.321, 23.177]], "at_a_height_of_-1.19_ang": ["V 0.000 0.000 0.000", "Al -0.528 1.337 2.309", "Al 0.894 -1.126 2.310", "Al -1.366 -2.420 -0.051", "Al -2.779 0.027 -0.052", "Al 1.399 -2.416 -0.050", "Al -1.392 2.420 -0.051", "Al 2.793 0.008 -0.036", "Al 1.403 2.416 -0.036", "Al -1.379 -0.796 -2.306", "Al 1.394 -0.793 -2.300", "Al 0.011 1.604 -2.300", "Al -1.900 -1.098 2.301", "Al 2.290 1.322 2.331", "Al 0.013 -3.297 -2.369", "Al -2.849 1.660 -2.369", "Al 2.867 1.656 -2.356", "Al -0.541 -3.592 2.350", "Al -3.383 1.328 2.349", "Al 3.715 -1.117 2.344", "Al 0.891 3.778 2.344", "Al -0.528 -0.304 4.642", "Al 2.287 -3.568 2.324", "Al -1.946 3.767 2.323", "Al -4.227 -2.440 -0.048", "Al -2.789 -3.243 -2.354", "Al 0.014 -4.885 -0.046", "Al -4.223 2.456 -0.046", "Al -1.403 4.056 -2.352", "Al 2.811 -3.243 -2.351"], "at_the_reference": ["V 0.000 0.000 0.000", "Al -1.385 0.804 2.262", "Al 0.003 -1.602 2.262", "Al -1.386 -0.799 -2.264", "Al 1.391 0.802 2.262", "Al 1.391 -0.799 -2.263", "Al 0.003 1.605 -2.263", "Al -1.387 -2.406 0.001", "Al -2.778 0.003 0.001", "Al 1.393 -2.405 0.001", "Al -1.386 2.409 0.001", "Al 1.393 2.408 0.000", "Al 2.782 0.002 0.001", "Al -2.855 -1.648 2.310", "Al 0.003 -3.298 -2.312", "Al -2.854 1.652 -2.312", "Al 2.860 -1.648 2.311", "Al 0.003 3.301 2.310", "Al 2.860 1.652 -2.311", "Al -2.796 -3.249 -2.301", "Al 1.418 -4.046 2.302", "Al -4.211 0.800 2.302", "Al -2.796 3.252 2.302", "Al -1.412 4.049 -2.302", "Al 0.003 -1.631 -4.587", "Al 2.801 -3.248 -2.302", "Al -1.412 0.820 -4.586", "Al 1.417 0.819 -4.585", "Al 2.801 3.253 2.301", "Al 4.217 -0.797 -2.302"]}, "notes_on_the_results": {"doubts": ["In PBEsol the largest moments at the main sites are 0, 0, 0 and 0 μB, unlike r²SCAN's, so its energies are of another magnetic state.", "In RPBE the largest moments at the main sites are 0.52, 0.75, 0.78 and 0.64 μB, unlike r²SCAN's, so its energies are of another magnetic state."]}, "run_times": ["r²SCAN relaxation of the perfect crystal, in the DFT code (1 atoms): 9 s on 8 vCPUs (AMD EPYC).", "r²SCAN single points of the perfect crystal, in the DFT code (10 atoms): 59 s on 8 vCPUs (AMD EPYC).", "r²SCAN relaxations and single points along a slip, in the DFT code, 2 runs (10 atoms): 62 to 598 s each on 16 vCPUs (AMD EPYC).", "a search of a guest's sites and forms on the learned potential PET-MAD (120 atoms): 35 s on 16 vCPUs (Intel Xeon).", "r²SCAN runs of the wide cell without a guest, in the DFT code, 2 runs (120 atoms): 184 to 200 s each on 16 vCPUs (AMD EPYC, Intel Xeon 6975P-C).", "r²SCAN relaxation and single point of a guest at one site, in the DFT code (120 atoms): 744 s on 32 vCPUs (AMD EPYC).", "r²SCAN relaxation and single point of a guest at one site, in the DFT code, 4 runs (120 atoms): 57 to 65 s each on one H100.", "PBEsol search for the perfect crystal's volume, in the DFT code (1 atoms): 4 s on 8 vCPUs (AMD EPYC).", "PBEsol single points on r²SCAN's structures, in the DFT code, 2 runs (120 atoms): 38 to 42 s each on one H100.", "PBEsol single points on r²SCAN's structures, in the DFT code, 2 runs (120 atoms): 636 to 640 s each on 32 vCPUs (AMD EPYC 9755).", "RPBE search for the perfect crystal's volume, in the DFT code (1 atoms): 5 s on 8 vCPUs (AMD EPYC).", "RPBE single points on r²SCAN's structures, in the DFT code (120 atoms): 1,838 s on 32 vCPUs (Intel Xeon).", "RPBE single points on r²SCAN's structures, in the DFT code, 3 runs (120 atoms): 59 to 65 s each on one H100."]}